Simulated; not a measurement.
{"material": "F-43m SiC(110) on P-3m1 SrMg₂Bi₂(0001)", "family": "junctions of semiconductors and insulators", "design": {"substrate": "SrMg2Bi2", "film": "SiC", "fit": 1}, "method": "One abrupt interface between two stoichiometric slabs in vacuum, at 0 K, with the film strained to the substrate. Indices are on the axes of each space group's standard setting. Each crystal was relaxed beforehand in r²SCAN+rVV10 in VASP. The learned potential PET-MAD ranked its faces and endings, and with D3 chose the arrangement, and but for magnetic metals and some other magnets set the film's thinning and inner displacements and each slab's far face, which DFT holds as they are. r²SCAN+rVV10 in our DFT code (PAW, 480 eV, dipole correction) relaxed up to 6 Å on each side of the interface, and the same atoms of each slab alone, for up to three pairs of endings. The values are those of the pair with the highest work of separation less the cost of its two cuts, which is the potential's. Band edges are those of the unstrained bulk crystals in HSE06, plus any spin–orbit shift, lined up by the atoms' potentials in each slab's middle, and followed to the interface along any field there. The spin–orbit shifts of SrMg₂Bi₂ are HSE06's own, on that build. They're how far the whole zone's edges move, against the mean potential, when the coupling is turned on.", "check_against_measurements": {"summary": "The valence offsets were compared with published measurements on 103 pairs, whatever face was measured, and the conduction offsets on 40, many of them derived from measured gaps. They were 0.91 and 0.93 eV off (root mean square). Half of the valence offsets were within 0.38 eV, but 19 missed by over 1 eV, and the worst by 3.9 eV. Sorted afterwards, those with a face that is said to be made neutral by a partly filled plane, or with a warning of a field, did no better than predicting no change, and those with a gap of over 6 eV were about 1.2 eV off. The work and the dipole are unchecked. About a fifth of the library was added after this comparison: most of its magnets, ordered alloys and semimetals, every crystal of over 24 atoms, and those with Pr, Nd or a noble gas.", "properties": {"valence offset": {"bar": "missed, with a mean error in a change of 0.92 eV, against a bar of 0.35 and 1.76 for predicting no change", "least_change_taken_as_resolved": "0.95 eV"}, "conduction offset": {"bar": "missed, with a mean error in a change of 0.70 eV, against a bar of 0.35 and 1.42 for predicting no change", "least_change_taken_as_resolved": "0.95 eV"}}}, "known_limit": "Our DFT code often warns that a k-mesh, which is shifted off Γ, lacks the crystal's symmetry. For 107 bulk crystals with that warning, the HSE06 gaps were within 0.1 eV of VASP's. Its effect on the slabs is untested.", "warnings": ["Nothing tests how far the two crystals would react in time, or whether this interface could be grown. Other faces, endings or oxygen contents can give very different values."], "caution": "Some of these results are doubtful; see the notes after them.", "substrate": {"formula": "SrMg2Bi2", "space_group": "P-3m1", "lattice_lengths_A": [4.796, 4.796, 7.939], "face": "(0001)", "cells_in_the_ending": 1, "outer_planes_before_relaxing": "Mg, Bi at 1.0 Å, Sr at 3.0 Å", "on_the_relaxed_bare_face": "each element's outermost atom lies at a depth of 0.0 Å for Mg, 0.6 Å for Bi and 2.7 Å for Sr", "hse06_gap_eV": 0.48, "r2scan_rvv10_gap_without_spin_orbit_coupling_eV": 1.14, "spin_orbit_coupling_included": true, "bare_ionisation_energy_eV": 3.39, "bare_electron_affinity_eV": 2.91}, "film": {"formula": "SiC", "space_group": "F-43m", "lattice_lengths_A": [4.35, 4.35, 4.35], "face": "(110)", "cells_in_the_ending": 1, "outer_planes_before_relaxing": "SiC, SiC at 1.5 Å", "on_the_relaxed_bare_face": "each element's outermost atom lies at a depth of 0.0 Å for C and 0.2 Å for Si", "note": "The lattice lengths are the unstrained crystal's, and the bare levels the strained film's.", "hse06_gap_eV": 2.22, "r2scan_rvv10_gap_without_spin_orbit_coupling_eV": 1.68, "spin_orbit_coupling_included": false, "bare_ionisation_energy_eV": 6.71, "bare_electron_affinity_eV": 4.48}, "fit": "6 cells of SiC(110) on 4 of SrMg₂Bi₂(0001), with [001] along [1-100], in 79.7 Å² and 204 atoms; the film is strained by +3.9% and −4.5% in the plane and +1.1% along its normal", "values": {"valence_offset_eV": -1.87, "conduction_offset_eV": -0.13, "work_of_separation_J_per_m2": 1.58, "shortest_distance_across_A": 2.14, "interface_dipole_eV": 1.45, "alignment": "between types I and II, as the two conduction edges are nearly level"}, "standard_errors": {}, "definitions": {"valence_offset_eV": "The film's valence edge less the substrate's.", "conduction_offset_eV": "The film's conduction edge less the substrate's.", "work_of_separation_J_per_m2": "The energy to part the interface into two relaxed slabs, with the film still strained.", "shortest_distance_across_A": "The shortest distance between an atom of the substrate and one of the film.", "interface_dipole_eV": "How far joining raises the film's levels against the substrate's, from where a common vacuum level puts them."}, "search": ["the learned potential PET-MAD, with D3's dispersion, relaxed 32 placings, and has a work of separation of 1.57 J/m² for this one", "SrMg₂Bi₂ ends, before relaxing and in one cell of its face, in Mg, Bi at 1.0 Å, Sr at 3.0 Å", "SiC ends, before relaxing and in one cell of its face, in SiC, SiC at 1.5 Å"], "other_endings": [], "bonding": "shortest distance across 2.14 Å (C–Mg, the film's atom first); contacts within 1.17 times their covalent radii and 0.7 Å of both atoms' shortest: C–Mg 6.3 per nm² at 2.14–2.44 Å, Si–Mg 3.8 per nm² at 2.61–2.85 Å, Si–Bi 3.8 per nm² at 2.93–2.95 Å", "structure": {"cell_A": [[0.0, 8.307, 0.0], [-9.592, 0.0, 0.0], [0.0, 0.0, 53.76]], "symbols": "Mg Bi Sr Bi Mg Mg Bi Sr Bi Mg Mg Bi Sr Bi Mg Mg Bi Sr Bi Mg Mg Bi Sr Bi Mg Mg Bi Sr Bi Mg Mg Bi Sr Bi Mg Mg Bi Sr Bi Mg Mg Bi Sr Bi Mg Mg Bi Sr Bi Mg Mg Bi Sr Bi Mg Mg Bi Sr Bi Mg Si C Si C Si C Si C Si C Si C Si C Si C Si C Si C Si C Si C Si C Si C Si C Si C Si C Si C Si C Si C Si C Si C Si C Si C Si C Si C Si C Si C Si C Si C Si C Si C Si C Si C Si C Si C Si C Si C Si C Si C Si C Si C Si C Si C Si C Si C Si C Si C Si C Si C Si C Si C Si C Si C Si C Si C Si C Si C Si C Si C Si C Si C Si C Si C Si C Si C Si C Si C Si C Si C Si C Si C", "substrate_atoms": 60, "positions_from_the_learned_potential_A": [[-2.4, 1.39, 6.69], [-4.8, 2.77, 7.27], [-4.79, 0.0, 9.4], [-2.4, 1.38, 11.42], [-4.8, 2.77, 12.39], [-2.4, 1.38, 14.38], [-4.8, 2.77, 15.34], [-4.8, 0.0, 17.35], [-2.4, 1.38, 19.36], [-4.8, 2.77, 20.32], [-2.4, 1.38, 22.31], [-4.8, 2.77, 23.28], [-4.8, 0.03, 25.31], [-2.35, 1.42, 27.27], [-4.79, 2.76, 28.45], [-4.8, 5.54, 6.69], [-7.19, 6.92, 7.27], [-7.19, 4.16, 9.4], [-4.8, 5.54, 11.42], [-7.19, 6.92, 12.39], [-4.8, 5.54, 14.38], [-7.19, 6.92, 15.34], [-7.19, 4.15, 17.35], [-4.8, 5.54, 19.36], [-7.19, 6.92, 20.32], [-4.8, 5.54, 22.31], [-7.19, 6.92, 23.28], [-7.24, 4.15, 25.28], [-4.8, 5.48, 27.19], [-7.01, 6.96, 28.16], [-7.2, 1.39, 6.69], [-0.0, 2.77, 7.27], [-9.59, 0.0, 9.4], [-7.19, 1.38, 11.42], [-0.0, 2.77, 12.39], [-7.19, 1.38, 14.38], [-0.0, 2.77, 15.34], [0.0, 0.0, 17.35], [-7.19, 1.38, 19.36], [-0.0, 2.77, 20.32], [-7.19, 1.38, 22.31], [-0.0, 2.77, 23.28], [-0.0, 8.3, 25.26], [-7.25, 1.42, 27.27], [-0.01, 2.77, 28.09], [-0.0, 5.54, 6.69], [-2.4, 6.92, 7.27], [-2.39, 4.16, 9.4], [-0.0, 5.54, 11.42], [-2.4, 6.92, 12.39], [-0.0, 5.54, 14.38], [-2.4, 6.92, 15.34], [-2.4, 4.15, 17.35], [-0.0, 5.54, 19.36], [-2.4, 6.92, 20.32], [-0.0, 5.54, 22.31], [-2.4, 6.92, 23.28], [-2.35, 4.15, 25.28], [-0.0, 5.65, 27.46], [-2.59, 6.95, 28.17], [-3.22, 6.65, 46.85], [-1.62, 5.88, 47.07], [-1.62, 4.79, 45.56], [-3.22, 7.94, 45.53], [-3.22, 6.87, 43.94], [-1.62, 5.84, 43.97], [-1.62, 4.79, 42.41], [-3.22, 7.92, 42.41], [-3.22, 6.87, 40.85], [-1.62, 5.84, 40.85], [-1.62, 4.79, 39.3], [-3.22, 7.92, 39.3], [-3.22, 6.87, 37.74], [-1.62, 5.84, 37.74], [-1.62, 4.79, 36.19], [-3.22, 7.92, 36.19], [-3.22, 6.87, 34.64], [-1.62, 5.84, 34.63], [-1.61, 4.79, 33.08], [-3.21, 7.92, 33.09], [-3.2, 6.86, 31.54], [-1.6, 5.84, 31.48], [-1.6, 4.62, 30.05], [-3.2, 7.88, 30.02], [-3.22, 2.49, 46.85], [-1.62, 1.73, 47.07], [-1.62, 0.64, 45.56], [-3.22, 3.79, 45.53], [-3.22, 2.71, 43.94], [-1.62, 1.68, 43.97], [-1.62, 0.64, 42.41], [-3.22, 3.77, 42.41], [-3.22, 2.72, 40.85], [-1.62, 1.69, 40.85], [-1.62, 0.64, 39.3], [-3.22, 3.77, 39.3], [-3.22, 2.72, 37.74], [-1.62, 1.69, 37.74], [-1.62, 0.64, 36.19], [-3.22, 3.77, 36.19], [-3.22, 2.72, 34.63], [-1.62, 1.69, 34.63], [-1.63, 0.64, 33.08], [-3.22, 3.77, 33.08], [-3.23, 2.75, 31.49], [-1.65, 1.71, 31.52], [-1.64, 0.59, 30.01], [-3.26, 3.83, 29.96], [-6.42, 6.65, 46.85], [-4.82, 5.88, 47.07], [-4.82, 4.79, 45.56], [-6.41, 7.94, 45.53], [-6.42, 6.87, 43.94], [-4.82, 5.84, 43.97], [-4.82, 4.79, 42.41], [-6.41, 7.92, 42.41], [-6.41, 6.87, 40.85], [-4.82, 5.84, 40.85], [-4.82, 4.79, 39.3], [-6.41, 7.92, 39.3], [-6.41, 6.87, 37.74], [-4.82, 5.84, 37.74], [-4.82, 4.79, 36.19], [-6.41, 7.92, 36.19], [-6.42, 6.87, 34.64], [-4.82, 5.84, 34.64], [-4.82, 4.8, 33.09], [-6.42, 7.91, 33.09], [-6.43, 6.86, 31.54], [-4.81, 5.89, 31.55], [-4.82, 4.83, 30.03], [-6.43, 7.88, 30.02], [-6.42, 2.49, 46.85], [-4.82, 1.73, 47.07], [-4.82, 0.64, 45.56], [-6.41, 3.79, 45.53], [-6.42, 2.71, 43.94], [-4.82, 1.68, 43.97], [-4.82, 0.64, 42.41], [-6.41, 3.77, 42.41], [-6.41, 2.72, 40.85], [-4.82, 1.69, 40.85], [-4.82, 0.64, 39.3], [-6.41, 3.77, 39.3], [-6.41, 2.72, 37.74], [-4.82, 1.69, 37.74], [-4.82, 0.64, 36.19], [-6.41, 3.77, 36.19], [-6.41, 2.72, 34.63], [-4.82, 1.69, 34.63], [-4.82, 0.63, 33.09], [-6.41, 3.77, 33.08], [-6.4, 2.75, 31.49], [-4.82, 1.69, 31.5], [-4.82, 0.43, 30.11], [-6.37, 3.83, 29.96], [-0.02, 6.65, 46.85], [-8.01, 5.88, 47.07], [-8.01, 4.79, 45.56], [-0.02, 7.94, 45.53], [-0.02, 6.87, 43.94], [-8.01, 5.84, 43.97], [-8.01, 4.79, 42.41], [-0.02, 7.92, 42.41], [-0.02, 6.87, 40.85], [-8.01, 5.84, 40.85], [-8.01, 4.79, 39.3], [-0.02, 7.92, 39.3], [-0.02, 6.87, 37.74], [-8.01, 5.84, 37.74], [-8.01, 4.79, 36.19], [-0.02, 7.92, 36.19], [-0.02, 6.87, 34.63], [-8.01, 5.84, 34.63], [-8.02, 4.79, 33.08], [-0.02, 7.92, 33.07], [-0.02, 6.91, 31.46], [-8.04, 5.84, 31.49], [-8.03, 4.62, 30.04], [-0.02, 8.05, 30.01], [-0.02, 2.49, 46.85], [-8.01, 1.73, 47.07], [-8.01, 0.64, 45.56], [-0.02, 3.79, 45.53], [-0.02, 2.71, 43.94], [-8.01, 1.68, 43.97], [-8.01, 0.64, 42.41], [-0.02, 3.77, 42.41], [-0.02, 2.72, 40.85], [-8.01, 1.69, 40.85], [-8.01, 0.64, 39.3], [-0.02, 3.77, 39.3], [-0.02, 2.72, 37.74], [-8.01, 1.69, 37.74], [-8.01, 0.64, 36.19], [-0.02, 3.77, 36.19], [-0.02, 2.71, 34.64], [-8.01, 1.69, 34.63], [-8.0, 0.64, 33.08], [-0.02, 3.75, 33.09], [-0.02, 2.67, 31.56], [-7.98, 1.71, 31.51], [-7.99, 0.59, 30.01], [-0.02, 3.67, 30.04]], "relaxed_positions_A": [[-2.4, 1.39, 6.69], [-4.8, 2.77, 7.27], [-4.79, 0.0, 9.4], [-2.4, 1.38, 11.42], [-4.8, 2.77, 12.39], [-2.4, 1.38, 14.38], [-4.8, 2.77, 15.34], [-4.8, 0.0, 17.35], [-2.4, 1.38, 19.36], [-4.8, 2.77, 20.32], [-2.4, 1.38, 22.31], [-4.8, 2.77, 23.28], [-4.8, 0.03, 25.31], [-2.34, 1.4, 27.3], [-4.8, 2.83, 28.4], [-4.8, 5.54, 6.69], [-7.19, 6.92, 7.27], [-7.19, 4.16, 9.4], [-4.8, 5.54, 11.42], [-7.19, 6.92, 12.39], [-4.8, 5.54, 14.38], [-7.19, 6.92, 15.34], [-7.19, 4.15, 17.35], [-4.8, 5.54, 19.36], [-7.19, 6.92, 20.32], [-4.8, 5.54, 22.31], [-7.19, 6.92, 23.28], [-7.24, 4.15, 25.28], [-4.8, 5.5, 27.21], [-7.05, 6.95, 28.19], [-7.2, 1.39, 6.69], [-0.0, 2.77, 7.27], [-9.59, 0.0, 9.4], [-7.19, 1.38, 11.42], [0.0, 2.77, 12.39], [-7.19, 1.38, 14.38], [0.0, 2.77, 15.34], [0.0, 0.0, 17.35], [-7.19, 1.38, 19.36], [0.0, 2.77, 20.32], [-7.19, 1.38, 22.31], [0.0, 2.77, 23.28], [-0.0, 8.31, 25.25], [-7.26, 1.4, 27.3], [-0.01, 2.8, 28.11], [-0.0, 5.54, 6.69], [-2.4, 6.92, 7.27], [-2.39, 4.16, 9.4], [0.0, 5.54, 11.42], [-2.4, 6.92, 12.39], [0.0, 5.54, 14.38], [-2.4, 6.92, 15.34], [-2.4, 4.15, 17.35], [0.0, 5.54, 19.36], [-2.4, 6.92, 20.32], [0.0, 5.54, 22.31], [-2.4, 6.92, 23.28], [-2.35, 4.15, 25.28], [0.0, 5.62, 27.41], [-2.54, 6.95, 28.2], [-3.22, 6.65, 46.88], [-1.62, 5.89, 47.1], [-1.62, 4.8, 45.59], [-3.21, 7.95, 45.56], [-3.22, 6.87, 43.98], [-1.62, 5.84, 44.0], [-1.62, 4.8, 42.44], [-3.22, 7.93, 42.44], [-3.21, 6.87, 40.88], [-1.62, 5.85, 40.88], [-1.62, 4.8, 39.33], [-3.21, 7.92, 39.33], [-3.21, 6.87, 37.77], [-1.62, 5.85, 37.77], [-1.62, 4.8, 36.22], [-3.21, 7.92, 36.22], [-3.21, 6.87, 34.67], [-1.62, 5.84, 34.65], [-1.61, 4.79, 33.1], [-3.21, 7.92, 33.12], [-3.19, 6.86, 31.57], [-1.6, 5.84, 31.52], [-1.6, 4.63, 30.08], [-3.19, 7.89, 30.04], [-3.22, 2.5, 46.88], [-1.62, 1.74, 47.1], [-1.62, 0.65, 45.59], [-3.21, 3.79, 45.56], [-3.22, 2.72, 43.98], [-1.62, 1.69, 44.0], [-1.62, 0.65, 42.44], [-3.22, 3.77, 42.44], [-3.21, 2.72, 40.88], [-1.62, 1.69, 40.88], [-1.62, 0.64, 39.33], [-3.21, 3.77, 39.33], [-3.21, 2.72, 37.77], [-1.62, 1.69, 37.77], [-1.62, 0.64, 36.22], [-3.21, 3.77, 36.22], [-3.21, 2.72, 34.66], [-1.62, 1.69, 34.66], [-1.62, 0.64, 33.1], [-3.22, 3.77, 33.11], [-3.22, 2.76, 31.51], [-1.65, 1.72, 31.54], [-1.62, 0.6, 30.03], [-3.26, 3.83, 29.97], [-6.41, 6.65, 46.88], [-4.82, 5.89, 47.1], [-4.81, 4.8, 45.59], [-6.41, 7.95, 45.56], [-6.41, 6.87, 43.98], [-4.81, 5.84, 44.0], [-4.81, 4.8, 42.44], [-6.41, 7.93, 42.44], [-6.41, 6.87, 40.88], [-4.81, 5.85, 40.88], [-4.81, 4.8, 39.33], [-6.41, 7.92, 39.33], [-6.41, 6.87, 37.77], [-4.81, 5.85, 37.77], [-4.81, 4.8, 36.22], [-6.41, 7.92, 36.22], [-6.41, 6.87, 34.67], [-4.81, 5.85, 34.67], [-4.81, 4.8, 33.12], [-6.42, 7.92, 33.12], [-6.43, 6.86, 31.57], [-4.81, 5.9, 31.58], [-4.81, 4.83, 30.06], [-6.44, 7.89, 30.04], [-6.41, 2.5, 46.88], [-4.82, 1.74, 47.1], [-4.81, 0.65, 45.59], [-6.41, 3.79, 45.56], [-6.41, 2.72, 43.98], [-4.81, 1.69, 44.0], [-4.81, 0.65, 42.44], [-6.41, 3.77, 42.44], [-6.41, 2.72, 40.88], [-4.81, 1.69, 40.88], [-4.81, 0.64, 39.33], [-6.41, 3.77, 39.33], [-6.41, 2.72, 37.77], [-4.81, 1.69, 37.77], [-4.81, 0.64, 36.22], [-6.41, 3.77, 36.22], [-6.42, 2.72, 34.66], [-4.81, 1.7, 34.66], [-4.81, 0.63, 33.12], [-6.41, 3.77, 33.11], [-6.4, 2.76, 31.51], [-4.81, 1.7, 31.52], [-4.81, 0.37, 30.22], [-6.36, 3.83, 29.97], [-0.02, 6.65, 46.88], [-8.01, 5.89, 47.1], [-8.01, 4.8, 45.59], [-0.02, 7.95, 45.56], [-0.02, 6.87, 43.98], [-8.01, 5.84, 44.0], [-8.01, 4.8, 42.44], [-0.02, 7.93, 42.44], [-0.02, 6.87, 40.88], [-8.01, 5.85, 40.88], [-8.01, 4.8, 39.33], [-0.02, 7.92, 39.33], [-0.02, 6.87, 37.77], [-8.01, 5.85, 37.77], [-8.01, 4.8, 36.22], [-0.02, 7.92, 36.22], [-0.02, 6.87, 34.66], [-8.01, 5.84, 34.65], [-8.02, 4.79, 33.1], [-0.02, 7.92, 33.1], [-0.02, 6.92, 31.48], [-8.03, 5.84, 31.51], [-8.03, 4.63, 30.07], [-0.02, 8.03, 30.01], [-0.02, 2.5, 46.88], [-8.01, 1.74, 47.1], [-8.01, 0.65, 45.59], [-0.02, 3.79, 45.56], [-0.02, 2.72, 43.98], [-8.01, 1.69, 44.0], [-8.01, 0.65, 42.44], [-0.02, 3.77, 42.44], [-0.02, 2.72, 40.88], [-8.01, 1.69, 40.88], [-8.01, 0.64, 39.33], [-0.02, 3.77, 39.33], [-0.02, 2.72, 37.77], [-8.01, 1.69, 37.77], [-8.01, 0.64, 36.22], [-0.02, 3.77, 36.22], [-0.02, 2.72, 34.67], [-8.01, 1.69, 34.66], [-8.01, 0.64, 33.1], [-0.02, 3.76, 33.12], [-0.02, 2.68, 31.58], [-7.98, 1.72, 31.54], [-8.01, 0.6, 30.03], [-0.02, 3.68, 30.06]], "largest_force_eV_per_A": 0.116}, "notes_on_the_results": {"warnings": ["The comparison with measurements had no search of the whole zone, and took every spin–orbit shift from r²SCAN, so it doesn't test how the edges of SrMg₂Bi₂ are found here."]}, "run_times": ["structure search with the learned potential PET-MAD and D3 (204 atoms): 606 s on 16 vCPUs (AMD EPYC).", "r²SCAN+rVV10 potentials and edges of a bulk crystal in our DFT code, 2 runs (2 to 5 atoms): 5 to 6 s each on 16 vCPUs (AMD EPYC, Intel Xeon).", "HSE06 band edges of a bulk crystal in our DFT code, 2 runs (2 to 5 atoms): 8 to 10 s each on 16 vCPUs (AMD EPYC, Intel Xeon).", "r²SCAN+rVV10 relaxation of a slab in our DFT code, 3 runs (60 to 204 atoms): 46 to 1,800 s each on 16 vCPUs (AMD EPYC, Intel Xeon).", "r²SCAN+rVV10 single point of a slab in our DFT code, 3 runs (60 to 204 atoms): 42 to 232 s each on 16 vCPUs (AMD EPYC).", "HSE06 band edges of SrMg₂Bi₂, at listed points and over the zone, in our DFT code (5 atoms): 22 s on 16 vCPUs (Intel Xeon).", "HSE06 band edges of SrMg₂Bi₂ over the zone, without and with spin–orbit coupling, each started from r²SCAN, in our DFT code (5 atoms): 219 s on 16 vCPUs (Intel Xeon).", "HSE06 band edges of SiC, at listed points and over the zone, in our DFT code (2 atoms): 7 s on 16 vCPUs (Intel Xeon)."]}